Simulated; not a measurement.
{"formula": "RbSc(SeO3)(SeO4)", "space_group": "R-3m", "property": "lattice thermal conductivity", "of": {"temperature_K": 300}, "method": {"name": "harmonic phonons by finite displacements in r²SCAN", "program": "Our DFT code for the forces and phonopy 4.13 for the interpolation, with our own scripts for the force constants and sums", "known_error": "In our tests of r²SCAN, 11 of 136 crystals with a measured structure had an imaginary mode, and in 7 crystals whose lowest mode was at 20i to 73i cm⁻¹, VASP's lay within 9 cm⁻¹ of it."}, "notes": ["The remaining notes are on the crystal's structure and ground state.", "The gap in r²SCAN is typically 20 to 30% too narrow, by our tests."], "caution": "Some of these results are doubtful; see the notes after them.", "values": {"conductivity_W_per_m_K": null}, "structure": {"cell": {"a": 5.587, "c": 40.783}, "sites": [["Rb", "3a", 0, 0, 0], ["Rb", "3b", 0, 0, 0.5], ["Sc", "6c", 0, 0, 0.0972], ["Se", "6c", 0, 0, 0.228], ["Se", "6c", 0, 0, 0.3833], ["O", "6c", 0, 0, 0.3438], ["O", "18h", 0.156, 0.844, 0.7912], ["O", "18h", 0.1597, 0.8403, 0.6024]], "relaxed_in": "r²SCAN", "starting_structure": "a guess, made by putting other elements into another crystal's structure, and relaxing or resizing it with learned potentials"}, "ground_state": {"method": "r²SCAN", "program": "our DFT code", "energy_above_hull_meV_per_atom": 0, "magnetic_order": "none"}, "notes_on_the_results": {"notes": ["No conductivity was calculated, since the Boltzmann equation needs every phonon to be real.", "There are imaginary modes at 4 of the 4 wavevectors that were calculated. The lowest calculated mode is 49i cm⁻¹ at Γ. It has 100% of its kinetic energy on O, and moves the atoms mostly perpendicular to c. O moves furthest. So the crystal would distort at 0 K, unless zero-point motion prevents it. Heat can make such a structure stable, which harmonic phonons can't show."]}, "run_times": {"this_property": ["Our DFT code, r²SCAN single point, 21 runs (22 atoms, 32 k-points): 24 to 46 s each on 4 vCPUs (Intel Xeon), summing to 13 min.", "Our DFT code, r²SCAN single point, 51 runs (44 atoms, 16 k-points): 10 to 35 s each on 16 vCPUs, summing to 20 min.", "Our DFT code, r²SCAN DFPT permittivity and Born charges with their ground state (22 atoms, 32 k-points, further k-points of its own for the field's response): 23 s on 16 vCPUs (Intel Xeon).", "phonopy, phonon spectrum and thermal properties from given force constants (22 atoms): 20 s on 4 vCPUs (Intel Xeon).", "phonopy, phonon density of states from given force constants (22 atoms): 8 s on 4 vCPUs (Intel Xeon).", "Together these used 6.3 vCPU-hours."]}}